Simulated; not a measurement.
{"material": "P6₃/mmc NiAs(10-10) on P2/c InNbO₄(010)", "family": "metals on semiconductors and insulators", "design": {"substrate": "InNbO4", "film": "NiAs", "fit": 1}, "method": "One abrupt interface between two stoichiometric slabs in vacuum, at 0 K, with the film strained to the substrate. Indices are on the axes of each space group's standard setting. Each crystal was relaxed beforehand in r²SCAN+rVV10 in VASP. The learned potential PET-MAD ranked its faces and endings, and with D3 chose the arrangement, and but for magnetic metals and some other magnets set the film's thinning and inner displacements and each slab's far face, which DFT holds as they are. r²SCAN+rVV10 in our DFT code (PAW, 480 eV, dipole correction) relaxed up to 6 Å on each side of the interface, and the same atoms of each slab alone, for up to three pairs of endings. The values are those of the pair with the highest work of separation less the cost of its two cuts, which is the potential's less what the bare slabs gain in DFT. Band edges are those of the unstrained bulk crystals in HSE06, plus any spin–orbit shift from r²SCAN in VASP, lined up by the atoms' potentials in each slab's middle, and followed to the interface along any field there.", "check_against_measurements": {"summary": "The barriers were compared with published measurements on 249 pairs, whatever face was measured and with a pair's two barriers related by its measured gap, and were 0.45 eV off for electrons and 0.53 for holes (root mean square), with the largest misses on wide gaps. Their differences between two substrates under one metal beat predicting none, though for electrons only narrowly without the gaps of over 5 eV, but those between two metals on one substrate didn't: they were 0.44 eV off against 0.38, though 70% of those measured at 0.2 eV or more had the right sign. The works were compared with those of 62 pairs, mostly from liquid drops on ceramics or glass and then raised by 28% (the median by which the solid metals' calculated surface energies exceed their liquids' measured surface tensions), and were 0.76 J/m² too high on average, most of all on nitrides, SiC and diamond, and their differences were worse than predicting none (1.04 against 0.54 J/m²). The dipole is unchecked. Where two metals' barriers were calculated to differ by 0.65 eV or more, the measured difference was typically a third of that, so a ranking of metals is the calculation's, and may not hold in real contacts. The 25 electron barriers that were calculated at 0.6 eV or less, with 1.5 eV or more for holes, were 0.5 eV too low on average. About a fifth of the library was added after this comparison: most of its magnets, ordered alloys and semimetals, every crystal of over 24 atoms, and those with Pr, Nd or a noble gas. Eleven electron barriers with those metals, seven of them Cr's, were then 0.77 eV off, or 0.43 without Cr on BN, which was 2.2 eV too low. Three more were stopped unfinished.", "properties": {"electron barrier": {"bar": "missed, with an error in a change of substrate of 0.63 eV, against a bar of 0.40 and 1.31 for predicting no change", "least_change_taken_as_resolved": "0.65 eV"}, "hole barrier": {"bar": "missed, with an error in a change of substrate of 0.80 eV, against a bar of 0.40 and 1.71 for predicting no change", "least_change_taken_as_resolved": "0.8 eV"}}, "failed": {"a barrier's change between two metals on one substrate": "an error of 0.44 eV, against a bar of 0.40 and 0.38 for predicting no change", "work of separation": "an error in a change of 1.04 J/m², against a bar of 0.45 and 0.54 for predicting no change"}}, "known_limit": "Against measurements of liquid metals on crystals with a gap, this method's works of separation did worse than predicting no change. They are those of ideal, clean faces, and can be many times the measured ones, above all on diamond, SiC and nitrides.", "warnings": ["Nothing tests how far the two crystals would react in time, or whether this interface could be grown. Other faces, endings or oxygen contents can give very different values."], "substrate": {"formula": "InNbO4", "space_group": "P2/c", "lattice_lengths_A": [4.849, 5.783, 5.146], "face": "(010)", "cells_in_the_ending": 1, "outer_planes_before_relaxing": "O₂, In at 0.4 Å, Nb at 1.2 Å, O₂ at 1.6 Å", "on_the_relaxed_bare_face": "each element's outermost atom lies at a depth of 0.0 Å for O, 0.6 Å for In and 1.1 Å for Nb", "hse06_gap_eV": 4.87, "r2scan_rvv10_gap_without_spin_orbit_coupling_eV": 3.82, "spin_orbit_coupling_included": true, "bare_ionisation_energy_eV": 8.0, "bare_electron_affinity_eV": 3.14}, "film": {"formula": "NiAs", "space_group": "P6_3/mmc", "lattice_lengths_A": [3.593, 3.593, 4.999], "face": "(10-10)", "cells_in_the_ending": 1, "outer_planes_before_relaxing": "As, Ni₂ at 1.0 Å, As at 2.1 Å", "on_the_relaxed_bare_face": "each element's outermost atom lies at a depth of 0.0 Å for As and 1.1 Å for Ni", "note": "The lattice lengths are the unstrained crystal's, and the bare levels the strained film's.", "bare_work_function_eV": 4.99}, "fit": "3 cells of NiAs(10-10) on 2 of InNbO₄(010), with [0001] along [100], in 49.9 Å² and 144 atoms; the film is strained by −2.6% and −4.9% in the plane and +4.1% along its normal", "values": {"electron_barrier_eV": 1.76, "hole_barrier_eV": 3.11, "work_of_separation_J_per_m2": 0.57, "shortest_distance_across_A": 1.91, "interface_dipole_eV": 0.1}, "standard_errors": {}, "definitions": {"electron_barrier_eV": "The substrate's conduction edge less the Fermi level.", "hole_barrier_eV": "The Fermi level less the substrate's valence edge.", "work_of_separation_J_per_m2": "The energy to part the interface into two relaxed slabs, with the film still strained.", "shortest_distance_across_A": "The shortest distance between an atom of the substrate and one of the film.", "interface_dipole_eV": "How far joining raises the film's levels against the substrate's, from where a common vacuum level puts them."}, "search": ["the learned potential PET-MAD, with D3's dispersion, relaxed 32 placings, and has a work of separation of 0.70 J/m² for this one", "InNbO₄ ends, before relaxing and in one cell of its face, in O₂, In at 0.4 Å, Nb at 1.2 Å, O₂ at 1.6 Å", "NiAs ends, before relaxing and in one cell of its face, in As, Ni₂ at 1.0 Å, As at 2.1 Å"], "other_endings": [], "bonding": "shortest distance across 1.91 Å (As–O, the film's atom first); contacts within 1.17 times their covalent radii and 0.7 Å of both atoms' shortest: As–O 2.0 per nm² at 1.91 Å, As–In 4.0 per nm² at 2.71–2.80 Å", "structure": {"cell_A": [[4.849, 0.0, 0.0], [0.184, 10.291, 0.0], [0.0, 0.0, 50.4]], "symbols": "O O In Nb O O O O Nb In O O O O In Nb O O O O Nb In O O O O In Nb O O O O Nb In O O O O In Nb O O O O Nb In O O O O In Nb O O O O Nb In O O O O In Nb O O O O Nb In O O O O In Nb O O O O Nb In O O O O In Nb O O O O Nb In O O As Ni Ni As As Ni Ni As As Ni Ni As As Ni Ni As As Ni Ni As As Ni Ni As As Ni Ni As As Ni Ni As As Ni Ni As As Ni Ni As As Ni Ni As As Ni Ni As", "substrate_atoms": 96, "positions_from_the_learned_potential_A": [[1.3, 2.28, 7.45], [3.59, 0.3, 7.44], [4.91, 3.87, 8.03], [2.44, 1.29, 8.54], [1.45, 4.9, 9.1], [3.53, 2.83, 9.1], [3.49, 0.29, 10.24], [1.41, 2.29, 10.24], [2.49, 3.86, 10.73], [0.02, 1.29, 11.48], [3.74, 3.07, 11.89], [1.25, 4.65, 11.89], [1.2, 2.07, 13.23], [3.69, 0.51, 13.23], [4.92, 3.86, 13.6], [2.45, 1.29, 14.4], [1.47, 4.83, 14.85], [3.52, 2.89, 14.85], [3.48, 0.31, 16.02], [1.42, 2.26, 16.02], [2.49, 3.86, 16.47], [4.87, 1.29, 17.28], [3.74, 3.08, 17.65], [1.25, 4.64, 17.65], [1.2, 2.07, 19.01], [3.69, 0.51, 19.01], [4.92, 3.86, 19.38], [2.45, 1.29, 20.19], [1.47, 4.83, 20.63], [3.52, 2.89, 20.63], [3.48, 0.31, 21.81], [1.42, 2.26, 21.81], [2.49, 3.86, 22.25], [4.87, 1.29, 23.06], [3.74, 3.08, 23.43], [1.25, 4.64, 23.43], [1.22, 2.09, 24.79], [3.71, 0.53, 24.81], [0.1, 3.87, 25.14], [2.42, 1.26, 25.96], [1.49, 4.82, 26.45], [3.56, 2.91, 26.44], [3.47, 0.33, 27.61], [1.41, 2.27, 27.58], [2.63, 3.8, 28.01], [0.06, 1.26, 28.78], [3.64, 2.94, 29.24], [1.32, 4.65, 29.38], [1.39, 7.43, 7.45], [3.68, 5.45, 7.44], [5.01, 9.01, 8.03], [2.53, 6.44, 8.54], [1.54, 10.04, 9.1], [3.62, 7.97, 9.1], [3.58, 5.43, 10.24], [1.5, 7.44, 10.24], [2.59, 9.01, 10.73], [0.12, 6.43, 11.48], [3.83, 8.22, 11.89], [1.34, 9.79, 11.89], [1.3, 7.21, 13.23], [3.78, 5.65, 13.23], [5.01, 9.0, 13.6], [2.54, 6.43, 14.4], [1.56, 9.98, 14.85], [3.61, 8.03, 14.85], [3.57, 5.46, 16.02], [1.51, 7.4, 16.02], [2.59, 9.0, 16.47], [4.96, 6.43, 17.28], [3.83, 8.23, 17.65], [1.34, 9.78, 17.65], [1.3, 7.21, 19.01], [3.78, 5.65, 19.01], [5.01, 9.0, 19.38], [2.54, 6.43, 20.19], [1.56, 9.98, 20.63], [3.61, 8.03, 20.63], [3.57, 5.46, 21.81], [1.51, 7.4, 21.81], [2.59, 9.0, 22.25], [4.96, 6.43, 23.06], [3.83, 8.23, 23.43], [1.34, 9.78, 23.43], [1.31, 7.2, 24.76], [3.8, 5.64, 24.84], [5.0, 9.0, 25.12], [2.51, 6.43, 25.96], [1.58, 9.98, 26.32], [3.63, 8.02, 26.38], [3.62, 5.46, 27.74], [1.49, 7.36, 27.53], [2.63, 8.97, 28.02], [0.17, 6.54, 28.89], [3.62, 8.08, 29.26], [1.31, 9.72, 29.02], [3.56, 2.66, 42.96], [2.4, 4.36, 41.8], [4.78, 4.38, 41.8], [1.2, 6.09, 40.84], [3.59, 4.37, 39.78], [2.41, 6.09, 38.7], [4.84, 6.09, 38.7], [1.17, 4.37, 37.57], [3.56, 2.66, 36.61], [2.36, 4.39, 35.55], [4.78, 4.35, 35.45], [1.14, 6.09, 34.4], [3.39, 4.36, 33.42], [2.33, 2.54, 32.3], [4.8, 2.9, 32.4], [1.37, 4.41, 31.22], [3.62, 6.09, 42.96], [2.47, 7.79, 41.8], [4.84, 7.81, 41.8], [1.26, 9.52, 40.84], [3.65, 7.8, 39.78], [2.47, 9.52, 38.7], [4.9, 9.52, 38.7], [1.23, 7.8, 37.57], [3.62, 6.09, 36.61], [2.44, 7.77, 35.49], [4.86, 7.85, 35.46], [1.35, 9.52, 34.39], [3.69, 7.8, 33.3], [2.37, 6.17, 32.38], [4.81, 5.86, 32.36], [1.09, 7.7, 31.23], [3.68, 9.52, 42.96], [2.34, 0.93, 41.8], [4.72, 0.95, 41.8], [1.13, 2.66, 40.84], [3.53, 0.94, 39.78], [2.35, 2.66, 38.7], [4.78, 2.66, 38.7], [1.11, 0.94, 37.57], [3.68, 9.52, 36.61], [2.34, 0.96, 35.5], [4.76, 0.92, 35.46], [1.17, 2.66, 34.4], [3.66, 0.97, 33.32], [2.47, 9.62, 32.33], [4.94, 9.46, 32.38], [0.87, 1.01, 31.3]], "relaxed_positions_A": [[1.3, 2.28, 7.45], [3.59, 0.3, 7.44], [4.91, 3.87, 8.03], [2.44, 1.29, 8.54], [1.45, 4.9, 9.1], [3.53, 2.83, 9.1], [3.49, 0.29, 10.24], [1.41, 2.29, 10.24], [2.49, 3.86, 10.73], [0.02, 1.29, 11.48], [3.74, 3.07, 11.89], [1.25, 4.65, 11.89], [1.2, 2.07, 13.23], [3.69, 0.51, 13.23], [4.92, 3.86, 13.6], [2.45, 1.29, 14.4], [1.47, 4.83, 14.85], [3.52, 2.89, 14.85], [3.48, 0.31, 16.02], [1.42, 2.26, 16.02], [2.49, 3.86, 16.47], [4.87, 1.29, 17.28], [3.74, 3.08, 17.65], [1.25, 4.64, 17.65], [1.2, 2.07, 19.01], [3.69, 0.51, 19.01], [4.92, 3.86, 19.38], [2.45, 1.29, 20.19], [1.47, 4.83, 20.63], [3.52, 2.89, 20.63], [3.48, 0.31, 21.81], [1.42, 2.26, 21.81], [2.49, 3.86, 22.25], [4.87, 1.29, 23.06], [3.74, 3.08, 23.43], [1.25, 4.64, 23.43], [1.21, 2.08, 24.78], [3.7, 0.52, 24.79], [0.09, 3.86, 25.16], [2.42, 1.26, 25.97], [1.47, 4.83, 26.44], [3.53, 2.9, 26.42], [3.46, 0.32, 27.6], [1.39, 2.27, 27.57], [2.59, 3.81, 28.01], [0.03, 1.26, 28.8], [3.63, 2.94, 29.21], [1.32, 4.66, 29.35], [1.39, 7.43, 7.45], [3.68, 5.45, 7.44], [5.01, 9.01, 8.03], [2.53, 6.44, 8.54], [1.54, 10.04, 9.1], [3.62, 7.97, 9.1], [3.58, 5.43, 10.24], [1.5, 7.44, 10.24], [2.59, 9.01, 10.73], [0.12, 6.43, 11.48], [3.83, 8.22, 11.89], [1.34, 9.79, 11.89], [1.3, 7.21, 13.23], [3.78, 5.65, 13.23], [5.01, 9.0, 13.6], [2.54, 6.43, 14.4], [1.56, 9.98, 14.85], [3.61, 8.03, 14.85], [3.57, 5.46, 16.02], [1.51, 7.4, 16.02], [2.59, 9.0, 16.47], [4.96, 6.43, 17.28], [3.83, 8.23, 17.65], [1.34, 9.78, 17.65], [1.3, 7.21, 19.01], [3.78, 5.65, 19.01], [5.01, 9.0, 19.38], [2.54, 6.43, 20.19], [1.56, 9.98, 20.63], [3.61, 8.03, 20.63], [3.57, 5.46, 21.81], [1.51, 7.4, 21.81], [2.59, 9.0, 22.25], [4.96, 6.43, 23.06], [3.83, 8.23, 23.43], [1.34, 9.78, 23.43], [1.3, 7.2, 24.76], [3.79, 5.64, 24.82], [4.99, 8.99, 25.15], [2.51, 6.43, 25.97], [1.56, 9.98, 26.33], [3.6, 8.02, 26.39], [3.6, 5.46, 27.7], [1.46, 7.37, 27.54], [2.59, 8.97, 28.03], [0.13, 6.52, 28.9], [3.61, 8.08, 29.26], [1.3, 9.76, 29.05], [3.62, 2.69, 43.05], [2.47, 4.39, 41.89], [4.84, 4.41, 41.89], [1.26, 6.12, 40.93], [3.65, 4.4, 39.88], [2.47, 6.12, 38.79], [4.9, 6.12, 38.79], [1.23, 4.4, 37.66], [3.62, 2.69, 36.7], [2.4, 4.46, 35.66], [4.82, 4.36, 35.53], [1.13, 6.12, 34.46], [3.41, 4.38, 33.51], [2.39, 2.5, 32.37], [4.88, 3.0, 32.45], [1.53, 4.4, 31.23], [3.68, 6.12, 43.05], [2.53, 7.82, 41.89], [4.9, 7.85, 41.89], [1.32, 9.55, 40.93], [3.71, 7.83, 39.88], [2.53, 9.55, 38.79], [4.96, 9.55, 38.79], [1.29, 7.83, 37.66], [3.68, 6.12, 36.7], [2.48, 7.75, 35.61], [4.91, 7.96, 35.44], [1.51, 9.55, 34.47], [3.69, 7.85, 33.32], [2.42, 6.2, 32.43], [4.88, 5.77, 32.38], [1.04, 7.66, 31.3], [3.74, 9.55, 43.05], [2.4, 0.96, 41.89], [4.78, 0.98, 41.89], [1.2, 2.69, 40.93], [3.59, 0.97, 39.88], [2.41, 2.69, 38.79], [4.84, 2.69, 38.79], [1.17, 0.97, 37.66], [3.75, 9.55, 36.7], [2.4, 1.02, 35.62], [4.83, 0.91, 35.54], [1.23, 2.69, 34.47], [3.81, 1.04, 33.41], [2.57, 9.83, 32.39], [5.04, 9.47, 32.49], [0.87, 1.05, 31.37]], "largest_force_eV_per_A": 0.077}, "run_times": ["structure search with the learned potential PET-MAD and D3 (144 atoms): 303 s on 16 vCPUs (AMD EPYC).", "r²SCAN+rVV10 potentials and edges of a bulk crystal in our DFT code (12 atoms): 7 s on 16 vCPUs (AMD EPYC).", "HSE06 band edges of a bulk crystal in our DFT code (12 atoms): 10 s on 16 vCPUs (AMD EPYC).", "r²SCAN+rVV10 relaxation of a slab in our DFT code, 3 runs (48 to 144 atoms): 54 to 744 s each on 16 vCPUs (AMD EPYC).", "r²SCAN+rVV10 single point of a slab in our DFT code (144 atoms): 234 s on 60 vCPUs (Intel Xeon).", "r²SCAN+rVV10 single point of a slab in our DFT code, 2 runs (48 to 96 atoms): 91 to 129 s each on 16 vCPUs (AMD EPYC)."]}